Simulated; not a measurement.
{"film": "amorphous In–Ga oxide (In:Ga = 1:2)", "defect": "one added F", "series": "Added F atoms in amorphous In–Ga oxide (In:Ga = 1:2), from site to site", "method": "Plane-wave PAW DFT in our DFT code, at the one k-point (¼, ¼, ¼) and at the film's own fixed lattice. r²SCAN found the structures, with the middle of a smooth cutoff at 330 eV in the searches and then at 540 eV. HSE06, DD-PBE0 and HISS are single points at those structures, at 510 eV. DD-PBE0 has 1/ε∞ = 0.284 of exact exchange, by the film's calculated ε∞, and HISS is a double range-separated hybrid. An even number of electrons was relaxed without spin, and then tested for a lower magnetic state in r²SCAN, but not in the hybrids. \"HSE06, relaxed\" is no single point, but has each structure converged again in HSE06. At each charge DFT relaxed starting structures about the site. Where a first round of those gave a form of the wanted sort, with an even number of electrons, a learned potential proposed more. The lowest form of that sort was taken, which needn't be the lowest in the cell. Where hops were searched, it then settled, step by step, into any lower minimum that it reaches with its charge kept, either over less than 0.2 eV or, if that minimum is no hop away, by a way no higher than its lowest hop. The film wasn't annealed about it. Only the ion F⁻ was searched, between the film's atoms or in the place of an O that it pushes out. The first starts lay within about 3.5 Å of the chosen O, and were followed wherever they relaxed to. A hop moves the defect by over 1.5 Å, or changes which anions are bonded to each other. It keeps its charge all the way, and in r²SCAN has a barrier back of at least 0.15 eV. Ways on which the charge leaves for a band weren't aimed at, and don't count. A move of under 2.5 Å counts only if the ion both loses a metal and gains one. Changing places with an O was hardly searched. A hop may only cross the void that it's in, and leaving that can take several times as much, so the lowest doesn't show how mobile it is. A hop's barrier is r²SCAN's highest saddle over the start, with no zero-point energy or correction for images. Where it has several, those within 0.1 eV of that one were tested too, and some lower ones, as where its prefactor is large. Its rate adds the waiting time over any of them that lengthens the wait by a quarter or more in some method. An untested one may still be the slowest. A rate is along that one way, and counts no time in any minimum but the start. A hop's end may fall further. A single hop may be undone, so these aren't the activation energies of diffusion. Climbing-image nudged elastic bands (NEBs) ran towards the likeliest neighbouring minima. A saddle was sought at each hump, and any that converged was relaxed down both sides, until saddles, or NEBs with no hump, joined the two ends, or a few rounds had run. The lowest hops found are given, with each sort of end in turn. Rates are from harmonic transition-state theory with quantum modes and no thermal expansion, times Skodje and Truhlar's tunnelling factor for a parabolic barrier. A prefactor is one saddle's rate divided by exp(−barrier/kT), so it includes the zero-point energy, which the barrier leaves out. Every method's rate has r²SCAN's prefactor, in which any other mode within 15 cm⁻¹ of zero counts as 15. The modes are the whole cell's, at the lower cutoff. Structures and charges are r²SCAN's. A way that was still unjoined after a few rounds of NEBs was dropped, unless those put it under every joined hop, in which case more were run. In, Ga and Zn count as bonded to O, F or N within 2.65, 2.35 and 2.5 Å, and to Cl within 0.35 more. Two anions are bonded within 2.1 Å, or 2.3 with Cl. A metal's count of O leaves out an added O₂. Its bond to O is broken or made if it passes that length by 0.15 Å on both sides.", "film's_making": "The film is modelled by 8 cubic, periodic and stoichiometric cells of 180 atoms, with no surface and no hydrogen of their own. A learned potential cooled each from a melt, at 10 K/ps from 1,900 to 700 K, at no pressure. r²SCAN relaxed the cells to zero pressure, though a cube keeps a shear stress of about 1 GPa, and aged them: it put a vacancy (neutral, and +2) or a proton at each O, or a hydride beside each metal atom, relaxed, undid that and relaxed again, and kept any form that was over 0.04 eV lower with no O–O or metal–metal bond. A wider search can still find lower ones. A sputtered or ALD film isn't made so, and its structure may differ.", "known_errors": "At 14 sites of seven such defects in two compositions, r²SCAN's search was repeated with about twice the starts and paths. Two, of F and Cl in an O's place, found lower starts and hadn't ended. Of the others' 14 lowest barriers, eight stayed within 0.05 eV, and six fell, by 3 to 23%, so a lower hop is often missed. Converged again in cells four times as large, in r²SCAN at the lower cutoff, 13 barriers moved by 0.06 eV (root mean square; 4% of their mean), and one of them by about 20%. Another, which moves 26 atoms, didn't converge there. At the same structures, 94 r²SCAN barriers, none of them O₂'s, differed in VASP by 0.05 eV (root mean square; 4% of their mean), and the oxide ion's by 9%. Against the RPA at the same structures, 131 barriers of F, Cl, N₂ and the oxide ion differed by 8% in r²SCAN, 4% in HSE06, 5% in DD-PBE0 and 14% in HISS (root mean squares, over their mean of 1.3 eV). These defects' prefactors weren't tested, and nor was the harmonic approximation.", "lab_check": "We know of no measured barrier or rate that is surely this defect's, so these values are unchecked.", "cell": {"atoms": "In24 Ga48 O108", "side_Å": 13.1, "film's_density_g/cm³": 5.82}, "site": "cell 4, site 120, an O that was chosen at random, apart from its cell's others", "charges": [{"charge": "−1", "start": {"it_is": "a fluoride ion", "its_anions": [{"atom": "F", "its_metals_(and_how_many_O_each_has)": "Ga at 2.00 Å (4 O), In at 2.17 Å (4 O)", "Bader_charge_e": -0.8}]}, "search": "21 relaxations at neighbouring places, 16 NEBs and 22 saddles, some of which may be the same", "hops": [{"hop": "F moves to another place", "its_move_Å": 2.35, "its_metals": {"kept": "none", "lost": "InGa", "gained": "In2"}, "saddles_on_the_way": 1, "film's_change": {"furthest_move": "F by 2.35 Å", "move_over_0.5_Å": "1 F and 3 O", "bonds_broken": "2 In–O and 2 Ga–O", "bonds_made": "2 In–O and 1 Ga–O"}, "saddle": {"its_unstable_mode_moves_most": "F", "its_anions": [{"atom": "F", "its_metals_(and_how_many_O_each_has)": "Ga at 2.11 Å (4 O), In at 2.27 Å (5 O), In at 2.60 Å (6 O)", "Bader_charge_e": -0.82}], "atoms_within_3.5_Å_of_the_moving_F_xyz": "F 0.00 0.00 0.00; Ga -0.05 1.82 -1.07; In 1.70 -0.96 -1.16; O 0.61 2.28 0.65; O 0.95 -2.26 0.37; O -1.82 1.26 -1.22; In -2.25 0.74 1.06; O -2.18 -1.28 0.62; O 1.47 1.12 -1.87; Ga -0.81 -2.47 0.84; In 1.67 1.16 1.98; O 2.99 0.53 0.44; O 1.32 -0.72 2.87; Ga -2.41 -0.14 -2.40; O -1.82 -1.91 -2.23; Ga 1.98 -2.12 1.96", "imaginary_wavenumber_cm⁻¹": 75}, "end": {"it_is": "a fluoride ion", "its_anions": [{"atom": "F", "its_metals_(and_how_many_O_each_has)": "In at 2.14 Å (6 O), In at 2.16 Å (5 O)", "Bader_charge_e": -0.81}]}, "end_over_the_start_eV": {"r²SCAN": 0.15, "HSE06": 0.11, "DD-PBE0": 0.11, "HISS": 0.09, "HSE06, relaxed": 0.1}, "barrier_eV": {"r²SCAN": 0.51, "HSE06": 0.46, "DD-PBE0": 0.46, "HISS": 0.47, "HSE06, relaxed": 0.46}, "barrier's_range_across_methods": {"eV": 0.05, "percent_of_their_mean": 11}, "zero-point_change_eV": -0.01, "rates": {"100 °C": {"prefactor_THz": 11.0, "log10_of_the_rate_per_second": {"r²SCAN": 6.2, "HSE06": 6.8, "DD-PBE0": 6.8, "HISS": 6.7, "HSE06, relaxed": 6.9}, "range_in_decades": 0.7}, "250 °C": {"prefactor_THz": 11.0, "log10_of_the_rate_per_second": {"r²SCAN": 8.2, "HSE06": 8.6, "DD-PBE0": 8.6, "HISS": 8.5, "HSE06, relaxed": 8.7}, "range_in_decades": 0.5}, "400 °C": {"prefactor_THz": 11.0, "log10_of_the_rate_per_second": {"r²SCAN": 9.3, "HSE06": 9.6, "DD-PBE0": 9.6, "HISS": 9.5, "HSE06, relaxed": 9.6}, "range_in_decades": 0.4}}}, {"hop": "F moves to another place", "its_move_Å": 3.2, "its_metals": {"kept": "Ga", "lost": "In", "gained": "In"}, "saddles_on_the_way": 2, "film's_change": {"furthest_move": "F by 3.20 Å", "move_over_0.5_Å": "1 F and 5 O", "bonds_broken": "1 In–O and 2 Ga–O", "bonds_made": "2 Ga–O"}, "saddle": {"its_unstable_mode_moves_most": "F", "its_anions": [{"atom": "F", "its_metals_(and_how_many_O_each_has)": "Ga at 1.88 Å (4 O)", "Bader_charge_e": -0.81}], "atoms_within_3.5_Å_of_the_moving_F_xyz": "F 0.00 0.00 0.00; Ga 0.33 0.67 1.72; Ga -2.02 -1.11 0.74; O -1.40 0.15 2.07; O 2.01 -0.11 1.64; O -2.19 -1.04 -1.03; O 1.67 -0.95 -2.05; O 0.58 2.43 -1.30; O 0.39 2.51 1.76; In 1.65 1.13 -2.46; Ga 0.12 -1.59 -2.82; In -2.30 0.62 -2.20; O -1.30 -2.85 1.04; O -0.59 0.03 -3.28; O 1.46 -3.11 0.29", "imaginary_wavenumber_cm⁻¹": 69}, "end": {"it_is": "a fluoride ion", "its_anions": [{"atom": "F", "its_metals_(and_how_many_O_each_has)": "Ga at 1.92 Å (4 O), In at 2.32 Å (5 O)", "Bader_charge_e": -0.82}]}, "end_over_the_start_eV": {"r²SCAN": 0.26, "HSE06": 0.21, "DD-PBE0": 0.2, "HISS": 0.17, "HSE06, relaxed": 0.2}, "barrier_eV": {"r²SCAN": 0.59, "HSE06": 0.52, "DD-PBE0": 0.52, "HISS": 0.48, "HSE06, relaxed": 0.52}, "barrier's_range_across_methods": {"eV": 0.11, "percent_of_their_mean": 20}, "zero-point_change_eV": 0.01, "rates": {"100 °C": {"prefactor_THz": 4.3, "log10_of_the_rate_per_second": {"r²SCAN": 4.6, "HSE06": 5.6, "DD-PBE0": 5.7, "HISS": 6.1, "HSE06, relaxed": 5.7}, "range_in_decades": 1.4}, "250 °C": {"prefactor_THz": 5.0, "log10_of_the_rate_per_second": {"r²SCAN": 7.0, "HSE06": 7.7, "DD-PBE0": 7.7, "HISS": 8.0, "HSE06, relaxed": 7.7}, "range_in_decades": 1.0}, "400 °C": {"prefactor_THz": 5.3, "log10_of_the_rate_per_second": {"r²SCAN": 8.3, "HSE06": 8.8, "DD-PBE0": 8.9, "HISS": 9.1, "HSE06, relaxed": 8.8}, "range_in_decades": 0.8}}}], "barriers_of_the_other_hops_that_were_found,_in_r²SCAN_at_the_lower_cutoff_eV": [0.61, 1.02]}], "note_on_the_runs": "A run of rough relaxations has up to four, with the time of all and the steps of the longest.", "run_times": ["rough r²SCAN relaxations of a search, in our DFT code, 6 runs (181 atoms): 680 to 3,037 s each on 4 vCPUs (AMD EPYC, AMD EPYC 9755, Intel Xeon).", "rough r²SCAN bands, with their saddles and descents, in our DFT code, 16 runs (181 atoms): 570 to 4,688 s each on 4 vCPUs (AMD EPYC, AMD EPYC 9755, Intel Xeon).", "r²SCAN saddle search and single point, in our DFT code, 2 runs (181 atoms): 327 to 434 s each on 8 vCPUs (AMD EPYC 9755).", "single points in HSE06, DD-PBE0, HISS, with the search for lower states, in our DFT code, 4 runs (181 atoms): 41 to 61 s each on one H100.", "HSE06 saddle search and single point, in our DFT code, 2 runs (181 atoms): 33 to 40 s each on one H100.", "r²SCAN relaxation and single point, in our DFT code, 2 runs (181 atoms): 313 to 336 s each on 8 vCPUs (AMD EPYC 9755).", "HSE06 relaxation and single point, in our DFT code, 2 runs (181 atoms): 27 to 32 s each on one H100.", "the whole cell's rough r²SCAN force constants, by finite differences, in our DFT code, 3 runs (181 atoms): 245 to 276 s each on one H100."]}